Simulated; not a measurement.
{"formula": "SrGe2O5", "space_group": "P-1", "property": "surface energy and band edges", "of": {"face": "(0 1 0)", "termination": "O, with SrGeO at 1.65 Å beneath it as cut"}, "method": {"name": "r²SCAN on a slab", "program": "dft"}, "notes": ["The cut isn't flat, but goes round some atoms.", "The cut breaks 15.9 Sr–O (2.49 to 2.57 Å) and 5.3 Ge–O (1.95 Å) bonds per nm², for the two new faces together.", "The slab is bare and stoichiometric. A learned potential (PET-OMat) chose its cut and starting positions, from which r²SCAN relaxed it, with its middle held.", "The remaining notes are on the crystal's structure and ground state.", "The gap in r²SCAN is typically 20 to 30% too narrow, by our tests."], "caution": "Some of these results are doubtful; see the notes after them.", "structure": {"cell": {"a": 5.565, "b": 5.632, "c": 6.936, "alpha": 105.64, "beta": 101.31, "gamma": 106.67}, "sites": [["Sr", "2i", 0.3459, 0.6777, 0.2216], ["Ge", "1a", 0, 0, 0], ["Ge", "1b", 0, 0, 0.5], ["Ge", "2i", 0.3018, 0.6818, 0.7314], ["O", "2i", 0.0385, 0.9141, 0.2362], ["O", "2i", 0.0797, 0.695, 0.8798], ["O", "2i", 0.2444, 0.3592, 0.5698], ["O", "2i", 0.2899, 0.8852, 0.5803], ["O", "2i", 0.3885, 0.2244, 0.0834]], "relaxed_in": "r²SCAN", "starting_structure": "a guess, made by putting other elements into another crystal's structure, and relaxing or resizing it with learned potentials", "slab": {"atoms": 64, "thickness_A": 20.2, "surface_cell": {"a": 5.56, "b": 6.94, "gamma": 78.7}}}, "values": {"surface_energy_J_per_m2": null, "ionisation_energy_eV": null, "electron_affinity_eV": null}, "ground_state": {"method": "r²SCAN", "program": "dft", "energy_above_hull_meV_per_atom": 10, "magnetic_order": "none"}, "notes_on_the_results": {"notes": ["More than 3.5 Å below the face, neighbouring atoms move 0.6 Å against each other as the slab relaxes, so it may no longer be a piece of this crystal. So its figures are unreliable, and none is given as a value."], "on_the_method": {"known_error": "None applies, since it gives no value."}}, "run_times": {"this_property": ["The learned potential PET-OMat, first guess at the structure, which DFT may not use (16 atoms): 17 s on 4 vCPUs (AMD EPYC).", "The learned potential PET-OMat, screening and relaxations of candidate slabs, 3 runs (at most 128 atoms): from 2.5 min (1 face) to 16 min (18 faces) on 16 vCPUs, summing to 22 min.", "r²SCAN relaxation in a fixed cell, 6 runs (cell with vacuum): from 24 s (48 atoms, 9 k-points, 7 steps) to 51 s (96 atoms, 6 k-points, 6 steps) on 16 vCPUs (AMD EPYC), summing to 3.2 min.", "r²SCAN single point, 8 runs (cell with vacuum): from 11 s (48 atoms, 6 k-points) to 36 s (96 atoms, 9 k-points) on 16 vCPUs (AMD EPYC), summing to 2.9 min.", "r²SCAN single point, 3 runs (16 atoms): from 10 s (60 k-points) to 14 s (72 k-points) on 4 vCPUs (AMD EPYC), summing to 36 s.", "r²SCAN single point with band energies, 3 runs (cell with vacuum): from 53 s (64 atoms, 12 k-points, bands at 29 k-points) to 5.3 min (96 atoms, 9 k-points, bands at 20 k-points) on 16 vCPUs, summing to 7.1 min.", "r²SCAN single point with band energies, 2 runs (16 atoms, bands at 1 k-point): 9 s (36 k-points) and 10 s (45 k-points) on 4 vCPUs (AMD EPYC).", "HSE06 single point with band energies (16 atoms, 36 k-points, bands at 2 k-points): 15 s on 16 vCPUs (AMD EPYC).", "HSE06 single point, 2 runs (cell with vacuum): 53 s (48 atoms, 6 k-points) and 60 s (64 atoms, 4 k-points) on 16 vCPUs (AMD EPYC).", "Together these used 9.9 vCPU-hours.", "These runs were for 3 cuts of its faces together."]}}